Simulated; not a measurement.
{"title": "I dissolved in C49 TiSi₂, between its sites and at its vacancies", "series": ["I in silicides, at vacancies", "I in silicides, between the sites", "Light impurities in C49 TiSi₂, at Si vacancies", "Light impurities in C49 TiSi₂, at Ti vacancies", "Light impurities in C49 TiSi₂, between the sites"], "method": "Plane-wave PAW DFT in VASP 6.6.1, in a neutral periodic cell of the ideal crystal, of fixed size, with no spin–orbit coupling. The supercells have no spin, though PBEsol tested the guest's main structures for a moment. The learned potentials PET-OMat-S 1.0 and PET-MAD-S 1.6 proposed structures and shaped the optimiser's steps, and give none of the values. r²SCAN relaxed them with quicker settings: a coarse 2×2×2 k-mesh, a smearing of 0.2 eV, a cutoff of 400 eV, and softer PAW datasets, some with fewer semicore shells. Those also gave the guest's force constants, by central differences with the host held still. Its final energies are single points at 500 eV, with the recommended or harder datasets, on a 5×5×5 mesh in the coarse mesh's density (Harris's energy), extrapolated from a smearing of 0.1 eV to none. For those each structure was given any symmetry that it had within 0.1 Å, and stretched to those datasets' lattice, which was relaxed at 800 eV. r²SCAN+rVV10, PBEsol and RPBE gave single points at those structures on the coarse mesh, stretched to each one's own lattice (for r²SCAN+rVV10 only to first order, by the pressure), and take r²SCAN's correction for the mesh and its force constants. Each relaxed its own gases and elements.", "search": "Each potential relaxed the guest from starts all over the crystal and within 2.8 Å of each vacancy, and shook the lowest forms. Forms with a neighbour of another element in the vacancy, and the guest at that neighbour's site, were also sought. r²SCAN screened the unlike low ones by single points, and relaxed the likeliest. A lower form can be missed, and the guest meets no other defect or guest. Twenty random cases were searched again, harder and from another seed but with the same potentials. They gave no lower interstitial, and one trap that was 0.04 eV lower. ", "definitions": "A solution energy is that of putting one guest atom in the crystal, in the lowest form found, and is positive where that costs energy. It's static unless it has the zero-point energies, of the guest and the gas alone. At a vacancy the guest may take the empty site or lie beside it, and the removed atom joins its own pure element (diamond-cubic Si; hexagonal close-packed Ti), so those energies are lower in a crystal that is poor in that element, and the sites are not for one equilibrium. A binding energy is that gained when an interstitial guest meets a vacancy that is already there. A solubility is the guests per host atom in equilibrium with 1 bar of each named gas, for an ideal gas and guests that don't meet. Above about −2 it only says how far the guest's activity must fall for the solution to be dilute, and any compound that the guest forms with the host would cap it. Values at a temperature count the guest's own harmonic vibrations and its equivalent places, but not the host's vibrations, expansion, melting or changes of phase, which can be worth a decade or two. A relaxation volume is the defect's swelling of the crystal at a fixed shape: the rise in the cell's pressure times its volume, over the bulk modulus for an even scaling of the perfect crystal. A free crystal's can differ much where the crystal is anisotropic or its atoms shift under pressure, and a small one even in sign. The strain energy is roughly what the even swelling would release, and hasn't been taken off.", "known_errors": "We found no sound measurement for this sort of guest and host, so these values are unchecked. In tests, a still finer mesh moved solution and binding energies by up to 0.07 eV (6%) in eight cases, harder datasets at 600 eV by up to 0.04 eV (1%) in six, and a self-consistent density moved five solution energies by up to 0.03 eV (1%). Seventeen metals' vacancies were within 3% of a second program's. The fine mesh's own correction can be 0.6 eV (20 to 60%), so the other methods, which borrow it, aren't wholly independent. The cell's size wasn't tested. Relaxation volumes come from the coarse mesh, and were up to 12% off for five interstitials, and probably about 20% for copper's vacancy, though one doubtful test gave 50%.", "doubts": ["Some of these results are doubtful; see the notes after them."], "host": {"name": "C49 TiSi₂", "structure": "ZrSi₂ type (C49)", "space_group": "Cmcm (63)", "r²SCAN lattice constants, Å": [3.53, 13.537, 3.567], "r²SCAN bulk modulus, under a uniform stretch with no relaxation, GPa": 145, "supercell": "120 sites, about 13 Å or more from their images", "formation energy, eV per atom": {"r²SCAN": -0.54, "r²SCAN+rVV10": -0.57, "PBEsol": -0.67, "RPBE": -0.52}, "r²SCAN mean Bader charges, e": {"Ti": 1.23, "Si": -0.61}}, "forms": {"as an interstitial": {"solution energy, eV": {"from I₂ gas": {"static": {"r²SCAN": 8.73, "r²SCAN+rVV10": 8.56, "PBEsol": 8.3, "RPBE": 8.5}, "with zero-point energies": {"r²SCAN": 8.75, "r²SCAN+rVV10": 8.58, "PBEsol": 8.32, "RPBE": 8.52}}, "from HI, leaving H₂": {"static": {"r²SCAN": 8.8, "r²SCAN+rVV10": 8.63, "PBEsol": 8.39, "RPBE": 8.54}, "with zero-point energies": {"r²SCAN": 8.82, "r²SCAN+rVV10": 8.64, "PBEsol": 8.41, "RPBE": 8.56}}}, "agreement": "r²SCAN, r²SCAN+rVV10, PBEsol and RPBE put the static solution energy from I₂ gas from 8.30 to 8.73 eV, a spread of 5% of r²SCAN's value.", "log₁₀ of the solubility in this form": {"under I₂": {"100 °C": {"r²SCAN": -123.4, "r²SCAN+rVV10": -121.1, "PBEsol": -117.7, "RPBE": -120.4}, "400 °C": {"r²SCAN": -70.7, "r²SCAN+rVV10": -69.4, "PBEsol": -67.5, "RPBE": -69.0}, "800 °C": {"r²SCAN": -46.2, "r²SCAN+rVV10": -45.4, "PBEsol": -44.2, "RPBE": -45.1}}, "under HI and H₂": {"100 °C": {"r²SCAN": -125.1, "r²SCAN+rVV10": -122.7, "PBEsol": -119.5, "RPBE": -121.6}, "400 °C": {"r²SCAN": -71.8, "r²SCAN+rVV10": -70.5, "PBEsol": -68.7, "RPBE": -69.9}, "800 °C": {"r²SCAN": -47.0, "r²SCAN+rVV10": -46.2, "PBEsol": -45.1, "RPBE": -45.8}}}, "r²SCAN's lowest form": {"form": "The guest is on a site of Si, 0.12 Å from its centre. Site with no atom of its own within 0.7 Å: Si (2.3 Å from the guest). An atom of Si (3.0 Å from the guest) lies off the sites, or shares one. An atom of Si (4.0 Å from the guest) lies off the sites, or shares one.", "guest's nearest atoms' distances, Å": {"Ti": [2.72, 2.72, 2.72, 2.72, 2.8, 2.8], "Si": [2.83, 2.95, 3.28, 3.32, 3.32, 3.35, 3.35, 3.51, 3.51]}, "guest's Bader charge, e": -0.72, "guest's Bader volume, Å³": 23.7, "quanta of the guest's vibrations, meV": [18, 19, 21], "relaxation volume, Å³": 33.8, "strain energy of the fixed cell, eV": 0.3, "atoms around the guest (x y z from it, Å)": "Ti 1.80 -0.88 1.83; Ti -1.80 -0.88 1.83; Ti 1.80 -0.81 -1.88; Ti -1.80 -0.81 -1.88; Ti -1.73 2.20 -0.06; Ti 1.73 2.20 -0.06; Si 0.00 2.04 -1.96; Si 0.00 2.35 1.79; Si 0.00 -2.91 1.51; Si -1.81 -2.78 -0.09; Si 1.81 -2.78 -0.09; Si 0.00 -2.78 -1.87; Si 0.00 0.41 3.32"}}, "at the Si vacancy": {"site": "Si has 2 kinds of site, and its lowest vacancy found is on the Wyckoff site 4c alone, and on another site 4c with the guest, so the binding energy includes that move.", "lone vacancy's formation energy, eV": {"r²SCAN": 0.69, "r²SCAN+rVV10": 0.8, "PBEsol": 1.13, "RPBE": 0.7}, "solution energy, with the making of the vacancy, eV": {"from I₂ gas": {"static": {"r²SCAN": 4.23, "r²SCAN+rVV10": 4.04, "PBEsol": 3.85, "RPBE": 4.32}, "with zero-point energies": {"r²SCAN": 4.26, "r²SCAN+rVV10": 4.07, "PBEsol": 3.88, "RPBE": 4.34}}, "from HI, leaving H₂": {"static": {"r²SCAN": 4.31, "r²SCAN+rVV10": 4.11, "PBEsol": 3.94, "RPBE": 4.36}, "with zero-point energies": {"r²SCAN": 4.33, "r²SCAN+rVV10": 4.13, "PBEsol": 3.96, "RPBE": 4.38}}}, "binding energy, eV": {"static": {"r²SCAN": 5.19, "r²SCAN+rVV10": 5.32, "PBEsol": 5.58, "RPBE": 4.88}, "with zero-point energies": {"r²SCAN": 5.19, "r²SCAN+rVV10": 5.31, "PBEsol": 5.58, "RPBE": 4.88}}, "agreement": "r²SCAN, r²SCAN+rVV10, PBEsol and RPBE put the static binding energy from 4.88 to 5.58 eV, a spread of 13% of r²SCAN's value.", "log₁₀ of the vacancies per host atom that would trap half of the guests": {"100 °C": {"r²SCAN": -70.1, "r²SCAN+rVV10": -71.8, "PBEsol": -75.4, "RPBE": -65.9}, "400 °C": {"r²SCAN": -38.9, "r²SCAN+rVV10": -39.8, "PBEsol": -41.8, "RPBE": -36.6}, "800 °C": {"r²SCAN": -24.4, "r²SCAN+rVV10": -25.0, "PBEsol": -26.2, "RPBE": -22.9}}, "in r²SCAN": {"form": "The guest is on a site of Si, 0.0 Å from its centre.", "guest's nearest atoms' distances, Å": {"Ti": [2.7, 2.7, 2.7, 2.7], "Si": [2.73, 2.73, 2.73, 2.73, 3.21, 3.21, 3.23, 3.23]}, "guest's Bader charge, e": -0.62, "guest's Bader volume, Å³": 22.0, "quanta of the guest's vibrations, meV": [21, 22, 22], "relaxation volume, Å³": 15.8, "strain energy of the fixed cell, eV": 0.07, "atoms around the guest (x y z from it, Å)": "Ti -1.80 2.01 0.00; Ti 1.80 2.01 0.00; Ti 0.00 -1.99 1.83; Ti 0.00 -1.99 -1.83; Si 1.92 0.01 1.95; Si 1.92 0.01 -1.95; Si -1.92 0.01 1.95; Si -1.92 0.01 -1.95; Si -1.78 -2.67 0.00; Si 1.78 -2.67 0.00; Si 0.00 2.68 -1.80; Si 0.00 2.68 1.80"}}, "at the Ti vacancy": {"lone vacancy's formation energy, eV": {"r²SCAN": 2.93, "r²SCAN+rVV10": 2.99, "PBEsol": 2.92, "RPBE": 2.6}, "solution energy, with the making of the vacancy, eV": {"from I₂ gas": {"static": {"r²SCAN": 8.49, "r²SCAN+rVV10": 8.28, "PBEsol": 7.54, "RPBE": 7.93}, "with zero-point energies": {"r²SCAN": 8.51, "r²SCAN+rVV10": 8.31, "PBEsol": 7.57, "RPBE": 7.96}}, "from HI, leaving H₂": {"static": {"r²SCAN": 8.57, "r²SCAN+rVV10": 8.35, "PBEsol": 7.63, "RPBE": 7.97}, "with zero-point energies": {"r²SCAN": 8.59, "r²SCAN+rVV10": 8.37, "PBEsol": 7.65, "RPBE": 8.0}}}, "binding energy, eV": {"static": {"r²SCAN": 3.16, "r²SCAN+rVV10": 3.27, "PBEsol": 3.68, "RPBE": 3.16}, "with zero-point energies": {"r²SCAN": 3.16, "r²SCAN+rVV10": 3.27, "PBEsol": 3.68, "RPBE": 3.16}}, "agreement": "r²SCAN, r²SCAN+rVV10, PBEsol and RPBE put the static binding energy from 3.16 to 3.68 eV, a spread of 16% of r²SCAN's value.", "log₁₀ of the vacancies per host atom that would trap half of the guests": {"100 °C": {"r²SCAN": -43.2, "r²SCAN+rVV10": -44.6, "PBEsol": -50.2, "RPBE": -43.2}, "400 °C": {"r²SCAN": -24.2, "r²SCAN+rVV10": -24.9, "PBEsol": -28.0, "RPBE": -24.2}, "800 °C": {"r²SCAN": -15.3, "r²SCAN+rVV10": -15.8, "PBEsol": -17.7, "RPBE": -15.3}}, "in r²SCAN": {"form": "The guest is on a site of Si, 0.08 Å from its centre. An atom of Si (3.1 Å from the guest) stands on a site of Ti.", "guest's nearest atoms' distances, Å": {"Si": [2.7, 2.7, 2.75, 2.75, 3.09, 3.16, 3.16, 3.22, 3.29, 3.45], "Ti": [2.71, 2.74, 2.74]}, "guest's Bader charge, e": -0.55, "guest's Bader volume, Å³": 22.4, "quanta of the guest's vibrations, meV": [17, 20, 21], "relaxation volume, Å³": 18.7, "strain energy of the fixed cell, eV": 0.09, "atoms around the guest (x y z from it, Å)": "Si -1.86 -0.01 1.96; Si -1.86 -0.01 -1.96; Ti 1.89 1.95 0.00; Ti 0.07 -2.05 1.82; Ti 0.07 -2.05 -1.82; Si 1.97 -0.05 1.92; Si 1.97 -0.05 -1.92; Si -1.67 2.60 0.00; Si 0.06 2.62 -1.77; Si 0.06 2.62 1.77; Si -1.72 -2.72 0.00; Si 1.85 -2.72 0.00; Si -3.45 0.01 0.00"}}}, "notes_on_the_results": {"doubts": ["In the lowest interstitial at least one of the host's atoms has left its own site, which may take a high barrier. The values assume that such an atom stays near, though it may go off altogether and leave the guest with a vacancy.", "The fixed cell holds 0.30 eV of strain with the lowest interstitial, and in a larger one its energy would probably be lower by half of that or more."]}, "run_times": ["a perfect crystal, relaxed in r²SCAN in VASP, 4 runs (2 to 6 atoms): 74 to 1,802 s each on 32 vCPUs (AMD EPYC, Intel Xeon).", "a perfect crystal, relaxed in PBEsol in VASP, 3 runs (2 to 6 atoms): 35 to 1,110 s each on 32 vCPUs (AMD EPYC).", "a perfect crystal, relaxed in RPBE in VASP, 3 runs (2 to 6 atoms): 33 to 1,062 s each on 32 vCPUs (AMD EPYC, Intel Xeon).", "a perfect crystal, relaxed in r²SCAN+rVV10 in VASP, 3 runs (2 to 6 atoms): 77 to 1,292 s each on 32 vCPUs (AMD EPYC, Intel Xeon).", "a reference gas, relaxed in r²SCAN in VASP, with its vibrations, 3 runs (2 atoms): 191 to 381 s each on 16 vCPUs (AMD EPYC, Intel Xeon).", "a reference gas, relaxed in PBEsol in VASP, with its vibrations, 3 runs (2 atoms): 65 to 195 s each on 16 vCPUs (AMD EPYC).", "a reference gas, relaxed in RPBE in VASP, with its vibrations, 3 runs (2 atoms): 65 to 102 s each on 16 vCPUs (AMD EPYC).", "a reference gas, relaxed in r²SCAN+rVV10 in VASP, with its vibrations, 3 runs (2 atoms): 435 to 550 s each on 16 vCPUs (AMD EPYC, Intel Xeon).", "single points in r²SCAN and r²SCAN+rVV10 in VASP, with Bader charges by critic2, and r²SCAN's levels on the fine mesh, 10 runs (119 to 121 atoms): 3,893 to 8,221 s each on 32 vCPUs (AMD EPYC, Intel Xeon).", "a PBEsol single point in VASP, on the coarse mesh, 10 runs (119 to 121 atoms): 584 to 867 s each on 16 vCPUs (AMD EPYC, Intel Xeon).", "a RPBE single point in VASP, on the coarse mesh, 10 runs (119 to 121 atoms): 638 to 1,074 s each on 16 vCPUs (AMD EPYC, Intel Xeon).", "a search for forms and paths with the learned potential PET-OMat-S 1.0, which only proposes structures (121 atoms): 1,771 s on 8 vCPUs (AMD EPYC).", "a search for forms and paths with the learned potential PET-MAD-S 1.6, which only proposes structures (121 atoms): 1,585 s on 8 vCPUs (Intel Xeon).", "the choice of the next runs, with any further paths from the learned potential PET-OMat-S 1.0, 19 runs: 2 to 9 s each on 4 vCPUs (AMD EPYC, Intel Xeon).", "a r²SCAN single point in VASP, to screen a proposed structure, 108 runs (119 to 121 atoms): 607 to 2,041 s each on 16 vCPUs (AMD EPYC, Intel Xeon).", "a r²SCAN relaxation in VASP, with the guest's force constants, 8 runs (120 to 121 atoms): 1,468 to 2,526 s each on 32 vCPUs (AMD EPYC, Intel Xeon).", "a r²SCAN search for a saddle in VASP, with the guest's force constants and a descent to its ends, 4 runs (121 atoms): 4,015 to 9,436 s each on 32 vCPUs (AMD EPYC, Intel Xeon).", "PBEsol single points in VASP, with and without spin, 4 runs (120 to 121 atoms): 1,811 to 3,542 s each on 16 vCPUs (AMD EPYC).", "a search for single sites' forms with the learned potential PET-MAD-S 1.6, which only proposes structures, 2 runs (119 atoms): 525 to 551 s each on 4 vCPUs (AMD EPYC).", "a search for single sites' forms with the learned potential PET-OMat-S 1.0, which only proposes structures, 2 runs (119 atoms): 313 to 382 s each on 4 vCPUs (AMD EPYC).", "a r²SCAN relaxation in VASP, 2 runs (119 atoms): 767 to 2,334 s each on 32 vCPUs (AMD EPYC, Intel Xeon).", "a search for the guest's forms at a vacancy with the learned potential PET-OMat-S 1.0, which only proposes structures, 4 runs (120 atoms): 128 to 227 s each on 8 vCPUs (AMD EPYC, Intel Xeon).", "a search for the guest's forms at a vacancy with the learned potential PET-MAD-S 1.6, which only proposes structures, 2 runs (120 atoms): 230 to 333 s each on 8 vCPUs (AMD EPYC, Intel Xeon)."]}